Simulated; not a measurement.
{"series": "Pairs of a vacancy of In with a defect on a site of As in In0.5Ga0.5As ordered in (001) planes, at the charge -1", "what_changes": "the partner", "about": "These values are gathered from the members' own records, and the series may have further members that aren't given here. A pair of members is compared in the methods that have both. The methods disagree on it if two put it in opposite orders, each by more than any stated margin, and it's otherwise too close to tell if one is within that margin. Signs are counted likewise. A percentage is null where the mean size is within the margin. Agreement between methods doesn't show that they're right.", "quantities": [{"quantity": "the relaxation volume with the Fermi level tied to the valence band's edge, in Å³", "methods_and_checks": ["Plane-wave PAW DFT, from supercells' stresses, with each method on its own lattice. Against measurements, and as a share of their mean size, HSE06 missed the volumes of 12 dopants in Si, Ge, GaAs and diamond by 20% on average, the pressure shifts of 16 levels in Si, Ge, GaAs and InP by 19%, and the traceless dipoles of 6 defects in Si and diamond by 26%, with every clear sign right. Most of those levels' shifts are largely the band's own. No other host was checked, and so no oxide or nitride."], "members": [{"member": "S on a site of As", "HSE06": -27.8, "DD-r²SCAN": -27.7, "r²SCAN": -28.4}, {"member": "Te on a site of As", "HSE06": -16.0, "DD-r²SCAN": -15.2, "r²SCAN": -15.8}], "agreement": {"margin": 0.7, "all methods": {"on_each_member's_sign": {"agree": 2, "disagree": 0}, "on_each_pair's_order": {"agree": 1, "disagree": 0}}, "DD-r²SCAN against HSE06": {"on_each_member's_sign": {"agree": 2, "disagree": 0}, "on_each_pair's_order": {"agree": 1, "disagree": 0}, "mean_difference": 0.45, "mean_absolute_difference_as_percent_of_the_mean_size": 2.1, "mean_absolute_difference_in_changes_between_members_as_percent_of_their_mean_size": 5.9}, "r²SCAN against HSE06": {"on_each_member's_sign": {"agree": 2, "disagree": 0}, "on_each_pair's_order": {"agree": 1, "disagree": 0}, "mean_difference": -0.2, "mean_absolute_difference_as_percent_of_the_mean_size": 1.8, "mean_absolute_difference_in_changes_between_members_as_percent_of_their_mean_size": 6.8}}}]}